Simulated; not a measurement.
{"series": "Pairs of Hf on a site of La with a defect on a site of O in hexagonal La2O3, at the charge +3", "what_changes": "the partner", "about": "These values are gathered from the members' own records, and the series may have further members that aren't given here. A pair of members is compared in the methods that have both. The methods disagree on it if two put it in opposite orders, each by more than any stated margin, and it's otherwise too close to tell if one is within that margin. Signs are counted likewise. A percentage is null where the mean size is within the margin. Agreement between methods doesn't show that they're right.", "quantities": [{"quantity": "the relaxation volume with the Fermi level tied to the conduction band's edge, in Å³", "methods_and_checks": ["Plane-wave PAW DFT, from supercells' stresses, with each method on its own lattice. Against measurements, and as a share of their mean size, HSE06 missed the volumes of 12 dopants in Si, Ge, GaAs and diamond by 20% on average, the pressure shifts of 16 levels in Si, Ge, GaAs and InP by 19%, and the traceless dipoles of 6 defects in Si and diamond by 26%, with every clear sign right. Most of those levels' shifts are largely the band's own. No other host was checked, and so no oxide or nitride."], "members": [{"member": "N on a site of O", "note": "This volume probably depends on the supercell.", "HSE06": 6.8, "DD-r²SCAN": 4.5, "r²SCAN": 4.7}, {"member": "a vacancy of O", "note": "This volume probably depends on the supercell.", "HSE06": 0.2, "DD-r²SCAN": -2.5, "r²SCAN": -2.2}], "agreement": {"margin": 0.7, "all methods": {"on_each_member's_sign": {"agree": 1, "disagree": 0, "too_close_to_tell": 1}, "on_each_pair's_order": {"agree": 1, "disagree": 0}}, "DD-r²SCAN against HSE06": {"on_each_member's_sign": {"agree": 1, "disagree": 0, "too_close_to_tell": 1}, "on_each_pair's_order": {"agree": 1, "disagree": 0}, "mean_difference": -2.5, "mean_absolute_difference_as_percent_of_the_mean_size": 71.4, "mean_absolute_difference_in_changes_between_members_as_percent_of_their_mean_size": 6.1}, "r²SCAN against HSE06": {"on_each_member's_sign": {"agree": 1, "disagree": 0, "too_close_to_tell": 1}, "on_each_pair's_order": {"agree": 1, "disagree": 0}, "mean_difference": -2.25, "mean_absolute_difference_as_percent_of_the_mean_size": 64.3, "mean_absolute_difference_in_changes_between_members_as_percent_of_their_mean_size": 4.5}}}]}